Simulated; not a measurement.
{"formula": "Ca2BeGe2O7", "space_group": "P-42_1m", "property": "phonon spectrum", "method": {"name": "harmonic phonons by finite displacements in r²SCAN", "program": "The DFT code for the forces and phonopy 4.13 for the dynamical matrices, with our own scripts for the force constants, their interpolation and the sums", "known_error": "In our tests of r²SCAN on insulators without moments, the highest optical frequency at Γ, without any longitudinal shift, was typically 1.3% from the measured one (91 crystals) and the entropy at 298 K 1.2% (62), with nine in ten within about 6 and 4%, but one soft polar mode was 30% too low. Those tests had phonopy's usual interpolation, and not this one, which hasn't been tested against measurement. It's least sure for the softest sound waves, which it can make too stiff or too soft, and so for the displacements, above all in layers, chains or molecules."}, "notes": ["The force constants are from frozen waves at 6 distinct wavevectors, on a superlattice that is at least 10 Å across.", "The LO–TO splitting is from Born charges and ε∞ found by perturbation theory with r²SCAN.", "The optical frequencies at Γ are without the shift of the longitudinal modes.", "The sums over the modes are given whether or not the crystal survives to each temperature, and leave out anharmonicity and thermal expansion.", "An instability between the calculated wavevectors could be missed, as could a weak one to a uniform strain.", "The Debye temperature is that of a Debye spectrum with the same mean frequency, and can lie far from the usual one, which rests on the sound waves.", "The remaining notes are on the crystal's structure and ground state.", "The gap in r²SCAN is typically 20 to 30% too narrow, by our tests."], "values": {"has_imaginary_modes": false, "highest_frequency_cm-1": 887, "optical_frequencies_at_gamma_cm-1": [74, 79, 79, 82, 125, 125, 137, 137, 157, 165, 180, 180, 183, 190, 204, 222, 222, 237, 247, 247, 250, 253, 257, 259, 267, 267, 281, 287, 293, 298, 298, 310, 318, 318, 339, 362, 362, 370, 370, 387, 466, 466, 477, 496, 496, 507, 522, 527, 567, 677, 677, 694, 711, 711, 727, 743, 743, 746, 746, 768, 768, 769, 773, 782, 824, 825, 830, 885, 885], "highest_longitudinal_frequency_at_gamma_cm-1": 887, "frequencies_at_zone_boundary_cm-1": {"X": [35, 35, 78, 78, 93, 93, 123, 123, 137, 137, 149, 149, 155, 155, 174, 174, 202, 202, 219, 219, 223, 223, 246, 246, 260, 260, 270, 270, 284, 284, 291, 291, 302, 302, 308, 308, 313, 313, 365, 365, 407, 407, 441, 441, 477, 477, 486, 486, 518, 518, 553, 553, 691, 691, 693, 693, 710, 710, 744, 744, 755, 755, 769, 769, 779, 779, 828, 828, 851, 851, 883, 883], "A": [43, 43, 55, 55, 120, 120, 130, 130, 142, 142, 156, 156, 166, 166, 179, 179, 183, 183, 185, 185, 232, 232, 236, 236, 249, 249, 258, 258, 281, 281, 289, 289, 300, 300, 307, 307, 323, 323, 348, 348, 403, 403, 416, 416, 463, 463, 489, 489, 548, 548, 558, 558, 674, 674, 703, 703, 713, 713, 741, 741, 745, 745, 795, 795, 804, 804, 815, 815, 851, 851, 853, 853], "Z": [54, 54, 86, 96, 96, 125, 125, 127, 134, 134, 140, 141, 149, 149, 157, 157, 178, 188, 188, 215, 227, 248, 248, 248, 250, 263, 272, 279, 281, 284, 284, 290, 303, 303, 318, 318, 320, 322, 345, 345, 366, 368, 398, 443, 469, 469, 518, 518, 526, 530, 530, 586, 665, 665, 700, 706, 706, 724, 743, 743, 746, 746, 782, 783, 783, 797, 814, 815, 818, 872, 872, 877], "M": [62, 62, 91, 91, 92, 92, 111, 111, 125, 125, 147, 147, 155, 155, 178, 178, 204, 204, 217, 217, 232, 232, 236, 236, 252, 252, 278, 278, 285, 285, 303, 303, 304, 304, 306, 306, 313, 313, 329, 329, 425, 425, 452, 452, 461, 461, 488, 488, 530, 530, 545, 545, 685, 685, 705, 705, 709, 709, 744, 744, 745, 745, 776, 776, 776, 776, 829, 829, 860, 860, 873, 873], "R": [68, 68, 92, 92, 109, 109, 131, 131, 137, 137, 144, 144, 150, 150, 163, 163, 177, 177, 211, 211, 230, 230, 237, 237, 258, 258, 263, 263, 265, 265, 288, 288, 302, 302, 317, 317, 332, 332, 352, 352, 377, 377, 418, 418, 481, 481, 484, 484, 539, 539, 564, 564, 683, 683, 685, 685, 715, 715, 744, 744, 758, 758, 768, 768, 813, 813, 818, 818, 840, 840, 866, 866]}, "dispersion_cm-1": {"(ζ, 0, 0)": {"ζ = 0": [0, 0, 0, 74, 79, 81, 82, 125, 126, 137, 152, 157, 165, 180, 180, 183, 190, 204, 222, 223, 237, 247, 247, 250, 253, 257, 259, 267, 273, 281, 287, 293, 298, 300, 310, 318, 339, 362, 362, 365, 370, 387, 419, 466, 468, 477, 496, 505, 507, 522, 527, 567, 677, 677, 694, 711, 711, 727, 743, 743, 746, 767, 768, 769, 773, 782, 824, 825, 830, 867, 885, 887], "ζ = 1/4*": [27, 46, 56, 62, 71, 93, 113, 123, 135, 136, 139, 152, 165, 168, 171, 184, 197, 206, 215, 225, 228, 233, 250, 250, 256, 261, 268, 269, 274, 280, 288, 295, 300, 300, 305, 317, 325, 330, 359, 373, 389, 406, 421, 461, 469, 478, 489, 496, 514, 521, 537, 563, 681, 681, 698, 705, 706, 723, 743, 744, 748, 762, 768, 770, 775, 781, 826, 829, 833, 864, 884, 884], "ζ = 1/2": [35, 35, 78, 78, 93, 93, 123, 123, 137, 137, 149, 149, 155, 155, 174, 174, 202, 202, 219, 219, 223, 223, 246, 246, 260, 260, 270, 270, 284, 284, 291, 291, 302, 302, 308, 308, 313, 313, 365, 365, 407, 407, 441, 441, 477, 477, 486, 486, 518, 518, 553, 553, 691, 691, 693, 693, 710, 710, 744, 744, 755, 755, 769, 769, 779, 779, 828, 828, 851, 851, 883, 883]}, "(ζ, ζ, 0)": {"ζ = 0": [0, 0, 0, 74, 79, 81, 82, 125, 126, 137, 152, 157, 165, 180, 180, 183, 190, 204, 222, 223, 237, 247, 247, 250, 253, 257, 259, 267, 273, 281, 287, 293, 298, 300, 310, 318, 339, 362, 362, 365, 370, 387, 419, 466, 468, 477, 496, 505, 507, 522, 527, 567, 677, 677, 694, 711, 711, 727, 743, 743, 746, 767, 768, 769, 773, 782, 824, 825, 830, 867, 885, 887], "ζ = 1/4*": [17, 49, 57, 84, 91, 105, 116, 127, 129, 131, 137, 149, 156, 162, 170, 175, 198, 208, 225, 226, 228, 235, 237, 245, 250, 262, 270, 274, 277, 284, 293, 294, 300, 301, 307, 313, 321, 339, 339, 344, 410, 417, 429, 461, 467, 476, 481, 495, 517, 525, 539, 560, 680, 689, 696, 701, 709, 719, 743, 745, 746, 757, 769, 774, 775, 780, 827, 829, 837, 870, 873, 884], "ζ = 1/2": [62, 62, 91, 91, 92, 92, 111, 111, 125, 125, 147, 147, 155, 155, 178, 178, 204, 204, 217, 217, 232, 232, 236, 236, 252, 252, 278, 278, 285, 285, 303, 303, 304, 304, 306, 306, 313, 313, 329, 329, 425, 425, 452, 452, 461, 461, 488, 488, 530, 530, 545, 545, 685, 685, 705, 705, 709, 709, 744, 744, 745, 745, 776, 776, 776, 776, 829, 829, 860, 860, 873, 873]}, "(0, 0, ζ)": {"ζ = 0": [0, 0, 0, 74, 79, 79, 82, 125, 125, 137, 137, 157, 165, 180, 180, 183, 190, 204, 222, 222, 247, 247, 249, 253, 257, 259, 267, 267, 280, 287, 292, 293, 298, 298, 318, 318, 322, 339, 362, 370, 370, 383, 387, 466, 466, 479, 496, 496, 507, 527, 538, 567, 677, 677, 694, 711, 711, 730, 743, 743, 746, 746, 768, 768, 769, 773, 824, 825, 830, 877, 885, 885], "ζ = 1/4*": [44, 44, 75, 90, 90, 104, 108, 115, 115, 140, 140, 155, 160, 168, 168, 168, 173, 199, 206, 206, 247, 247, 247, 248, 252, 255, 276, 276, 278, 284, 290, 300, 300, 301, 319, 320, 320, 330, 357, 357, 364, 372, 392, 457, 467, 467, 508, 508, 521, 526, 535, 578, 671, 671, 697, 708, 708, 727, 743, 743, 747, 747, 774, 776, 776, 785, 819, 823, 823, 877, 879, 879], "ζ = 1/2": [54, 54, 86, 96, 96, 125, 125, 127, 134, 134, 140, 141, 149, 149, 157, 157, 178, 188, 188, 215, 227, 248, 248, 248, 250, 263, 272, 279, 281, 284, 284, 290, 303, 303, 318, 318, 320, 322, 345, 345, 366, 368, 398, 443, 469, 469, 518, 518, 526, 530, 530, 586, 665, 665, 700, 706, 706, 724, 743, 743, 746, 746, 782, 783, 783, 797, 814, 815, 818, 872, 872, 877]}}, "density_of_states": {"bin_width_cm-1": 50, "percent_of_modes": [1, 5, 10, 8, 9, 11, 10, 3, 3, 6, 4, 2, 0, 4, 8, 6, 5, 4]}, "mean_frequency_cm-1": 411, "mean_frequency_by_element_cm-1": {"Ca": 201, "Be": 661, "Ge": 301, "O": 466}, "debye_temperature_of_the_mean_frequency_K": 788, "widest_gap_cm-1": 79, "branch_groups": [{"branches": 52, "range_cm-1": [0, 586], "kinetic_energy_percent": {"O": 55, "Ca": 23, "Ge": 19}}, {"branches": 6, "range_cm-1": [665, 730], "kinetic_energy_percent": {"Be": 50, "O": 42}}, {"branches": 14, "range_cm-1": [741, 887], "kinetic_energy_percent": {"O": 76, "Be": 13, "Ge": 10}}], "zero_point_energy_meV_per_atom": 76.4, "vibrational_free_energy_meV_per_atom": {"50 K": 76, "100 K": 75, "200 K": 66, "298 K": 51, "600 K": -30, "1000 K": -191}, "vibrational_entropy_J_per_K_mol_atoms": {"50 K": 1.3, "100 K": 4.6, "200 K": 11.9, "298 K": 18.2, "600 K": 32.5, "1000 K": 44.4}, "isochoric_heat_capacity_J_per_K_mol_atoms": {"50 K": 2.7, "100 K": 7.3, "200 K": 13.8, "298 K": 17.8, "600 K": 22.5, "1000 K": 24.0}, "isochoric_specific_heat_at_298_K_J_per_g_K": 0.615, "mean_on_site_force_constant_N_per_m": {"Ca": 114, "Be": 250, "Ge": 613, "O": 262}, "rms_displacement_along_one_axis_at_298_K_Å": {"Ca": 0.103, "Be": 0.089, "Ge": 0.073, "O": 0.114}, "rms_displacement_along_one_axis_at_0_K_Å": {"Ca": 0.052, "Be": 0.06, "Ge": 0.036, "O": 0.061}, "rms_displacement_by_axis_at_298_K_Å": {"Ca": {"c": 0.092, "perpendicular to c": 0.108}, "Be": {"c": 0.092, "perpendicular to c": 0.087}, "Ge": {"c": 0.068, "perpendicular to c": 0.075}, "O": {"c": 0.09, "perpendicular to c": 0.124}}}, "structure": {"cell": {"a": 7.56, "c": 5.15}, "sites": [["Ca", "4e", 0.163, 0.663, 0.4832], ["Be", "2a", 0, 0, 0], ["Ge", "4e", 0.3481, 0.8481, 0.0294], ["O", "2c", 0, 0.5, 0.8199], ["O", "4e", 0.3605, 0.8605, 0.6953], ["O", "8f", 0.0913, 0.1516, 0.8152]], "relaxed_in": "r²SCAN", "starting_structure": "a guess, made by putting other elements into another crystal's structure, and relaxing or resizing it with learned potentials"}, "ground_state": {"method": "r²SCAN", "program": "dft", "energy_above_hull_meV_per_atom": 0, "magnetic_order": "none"}, "notes_on_the_results": {"notes": ["For the interpolation, each force constant, apart from the dipoles' part, which is summed by Ewald's method, is shared among its pair's periodic images, with weights that fall as the seventh power of their distance, and the shares are then adjusted to meet Born and Huang's conditions of rotational invariance and zero stress. That leaves the modes at the superlattice's own wavevectors as they were calculated.", "The zone's boundary is listed only where a wave doubles the cell. The softest mode there has 56% of its kinetic energy on O, 26% on Ca and 17% on Ge. O moves furthest.", "The dispersion's lines are in the reciprocal axes of the conventional cell, and run from Γ up to the wave that doubles the primitive cell. A point with * is interpolated, which is least sure for the lowest branches, and can make a real mode imaginary, or an imaginary one real. At ζ = 0 the longitudinal modes have their shift for that direction."]}, "run_times": {"this_property": ["r²SCAN single point (24 atoms, 64 k-points): 45 s on 4 vCPUs (Intel Xeon).", "r²SCAN single point, 92 runs: from 10 s (24 atoms, 64 k-points) to 93 s (48 atoms, 32 k-points) on 16 vCPUs, summing to 39 min.", "r²SCAN DFPT permittivity and Born charges with their ground state (24 atoms, 45 k-points, further k-points of its own for the field's response): 23 s on 16 vCPUs (Intel Xeon).", "phonopy, phonon spectrum and thermal properties from given force constants (24 atoms): 4 s on 4 vCPUs (AMD EPYC).", "phonopy, phonon spectrum and thermal properties from given force constants (24 atoms): 29 s on 1 vCPU (Intel Xeon).", "phonopy, phonon density of states from given force constants (24 atoms): 4 s on 1 vCPU (Intel Xeon).", "phonopy, phonon dispersion from given force constants (24 atoms): 1 s on 1 vCPU (Intel Xeon).", "Together these used 11 vCPU-hours."]}}